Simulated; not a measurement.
{"series": "The (110) films of Ta2Si (CuAl2 type) with both faces ending in Ta that, as cut, lies 0.75 Å above the next layer, of Si", "what_changes": "the thickness", "about": "These values are gathered from the members' own records, and the series may have further members that aren't given here. A pair of members is compared in the methods that have both. The methods disagree on it if two put it in opposite orders, each by more than any stated margin, and it's otherwise too close to tell if one is within that margin. Signs are counted likewise. A percentage is null where the mean size is within the margin. Agreement between methods doesn't show that they're right.", "quantities": [{"quantity": "the ballistic conductance per area along [1-1-1], in 1/(fΩ m²)", "methods_and_checks": ["Plane-wave DFT in VASP, for perfect, free-standing cuts through the crystal, relaxed in r²SCAN in their shortest repeat, and scaled to each other method's lattice. PBEsol+SOC has spin–orbit coupling. Sizes are nominal. The ballistic conductance counts the open channels at 300 K, and isn't a resistivity. It hasn't been checked against measurements."], "members": [{"member": "0.29 nm, of Ta2Si2", "note": "The density hadn't fully settled in the relaxation's last step, so the structure and the moments that are listed with it are less sure. It has moments in r²SCAN, unlike the bulk in these runs. r²SCAN tends to overestimate a metal's moments, so they may be too large or spurious. The methods differ by over half on the largest moment, which is part of their spread. In RPBE two starts ended in different states of the spins. ", "r²SCAN": 0.931, "PBEsol": 1.23, "RPBE": 1.09, "PBEsol+SOC": 1.13}, {"member": "0.73 nm, of Ta6Si4", "r²SCAN": 0.57, "PBEsol": 0.566, "RPBE": 0.568, "PBEsol+SOC": 0.475}, {"member": "1.16 nm, of Ta10Si6", "r²SCAN": 0.548, "PBEsol": 0.637, "RPBE": 0.572, "PBEsol+SOC": 0.565}, {"member": "1.60 nm, of Ta14Si8", "r²SCAN": 0.489, "PBEsol": 0.536, "RPBE": 0.496, "PBEsol+SOC": 0.465}], "agreement": {"margin": 0.01, "all methods": {"on_each_member's_sign": {"agree": 4, "disagree": 0}, "on_each_pair's_order": {"agree": 4, "disagree": 1, "too_close_to_tell": 1}}, "PBEsol against r²SCAN": {"on_each_member's_sign": {"agree": 4, "disagree": 0}, "on_each_pair's_order": {"agree": 5, "disagree": 1}, "mean_difference": 0.108, "mean_absolute_difference_as_percent_of_the_mean_size": 17.3, "mean_absolute_difference_in_changes_between_members_as_percent_of_their_mean_size": 70.5}, "RPBE against r²SCAN": {"on_each_member's_sign": {"agree": 4, "disagree": 0}, "on_each_pair's_order": {"agree": 5, "disagree": 0, "too_close_to_tell": 1}, "mean_difference": 0.047, "mean_absolute_difference_as_percent_of_the_mean_size": 7.6, "mean_absolute_difference_in_changes_between_members_as_percent_of_their_mean_size": 37.1}, "PBEsol+SOC against r²SCAN": {"on_each_member's_sign": {"agree": 4, "disagree": 0}, "on_each_pair's_order": {"agree": 4, "disagree": 1, "too_close_to_tell": 1}, "mean_difference": 0.0242, "mean_absolute_difference_as_percent_of_the_mean_size": 13.2, "mean_absolute_difference_in_changes_between_members_as_percent_of_their_mean_size": 68.5}}}, {"quantity": "the ballistic conductance per area along [001], in 1/(fΩ m²)", "methods_and_checks": ["Plane-wave DFT in VASP, for perfect, free-standing cuts through the crystal, relaxed in r²SCAN in their shortest repeat, and scaled to each other method's lattice. PBEsol+SOC has spin–orbit coupling. Sizes are nominal. The ballistic conductance counts the open channels at 300 K, and isn't a resistivity. It hasn't been checked against measurements."], "members": [{"member": "0.29 nm, of Ta2Si2", "note": "The density hadn't fully settled in the relaxation's last step, so the structure and the moments that are listed with it are less sure. It has moments in r²SCAN, unlike the bulk in these runs. r²SCAN tends to overestimate a metal's moments, so they may be too large or spurious. The methods differ by over half on the largest moment, which is part of their spread. In RPBE two starts ended in different states of the spins. ", "r²SCAN": 0.861, "PBEsol": 1.2, "RPBE": 1.05, "PBEsol+SOC": 1.1}, {"member": "0.73 nm, of Ta6Si4", "r²SCAN": 0.595, "PBEsol": 0.61, "RPBE": 0.604, "PBEsol+SOC": 0.546}, {"member": "1.16 nm, of Ta10Si6", "r²SCAN": 0.674, "PBEsol": 0.692, "RPBE": 0.666, "PBEsol+SOC": 0.584}, {"member": "1.60 nm, of Ta14Si8", "r²SCAN": 0.626, "PBEsol": 0.633, "RPBE": 0.617, "PBEsol+SOC": 0.541}], "agreement": {"margin": 0.02, "all methods": {"on_each_member's_sign": {"agree": 4, "disagree": 0}, "on_each_pair's_order": {"agree": 5, "disagree": 0, "too_close_to_tell": 1}}, "PBEsol against r²SCAN": {"on_each_member's_sign": {"agree": 4, "disagree": 0}, "on_each_pair's_order": {"agree": 6, "disagree": 0}, "mean_difference": 0.0947, "mean_absolute_difference_as_percent_of_the_mean_size": 13.8, "mean_absolute_difference_in_changes_between_members_as_percent_of_their_mean_size": 118.1}, "RPBE against r²SCAN": {"on_each_member's_sign": {"agree": 4, "disagree": 0}, "on_each_pair's_order": {"agree": 5, "disagree": 0, "too_close_to_tell": 1}, "mean_difference": 0.0453, "mean_absolute_difference_as_percent_of_the_mean_size": 7.8, "mean_absolute_difference_in_changes_between_members_as_percent_of_their_mean_size": 72.2}, "PBEsol+SOC against r²SCAN": {"on_each_member's_sign": {"agree": 4, "disagree": 0}, "on_each_pair's_order": {"agree": 5, "disagree": 0, "too_close_to_tell": 1}, "mean_difference": 0.00375, "mean_absolute_difference_as_percent_of_the_mean_size": 16.8, "mean_absolute_difference_in_changes_between_members_as_percent_of_their_mean_size": 120.9}}}, {"quantity": "the excess energy over the bulk and any surplus element, for the nominal surface, as a mean of both faces, in J/m²", "methods_and_checks": ["Plane-wave DFT in VASP, for perfect, free-standing cuts through the crystal, relaxed in r²SCAN in their shortest repeat, and scaled to each other method's lattice. PBEsol+SOC has spin–orbit coupling. Sizes are nominal. The ballistic conductance counts the open channels at 300 K, and isn't a resistivity. It hasn't been checked against measurements."], "members": [{"member": "0.29 nm, of Ta2Si2", "note": "The density hadn't fully settled in the relaxation's last step, so the structure and the moments that are listed with it are less sure. It has moments in r²SCAN, unlike the bulk in these runs. r²SCAN tends to overestimate a metal's moments, so they may be too large or spurious. The methods differ by over half on the largest moment, which is part of their spread. In RPBE two starts ended in different states of the spins. ", "r²SCAN": 2.47, "PBEsol": 2.54, "RPBE": 2.16}, {"member": "0.73 nm, of Ta6Si4", "r²SCAN": 2.17, "PBEsol": 2.22, "RPBE": 1.86}, {"member": "1.16 nm, of Ta10Si6", "r²SCAN": 2.09, "PBEsol": 2.15, "RPBE": 1.79}, {"member": "1.60 nm, of Ta14Si8", "r²SCAN": 2.08, "PBEsol": 2.14, "RPBE": 1.78}], "agreement": {"margin": 0.03, "all methods": {"on_each_member's_sign": {"agree": 4, "disagree": 0}, "on_each_pair's_order": {"agree": 5, "disagree": 0, "too_close_to_tell": 1}}, "PBEsol against r²SCAN": {"on_each_member's_sign": {"agree": 4, "disagree": 0}, "on_each_pair's_order": {"agree": 5, "disagree": 0, "too_close_to_tell": 1}, "mean_difference": 0.06, "mean_absolute_difference_as_percent_of_the_mean_size": 2.7, "mean_absolute_difference_in_changes_between_members_as_percent_of_their_mean_size": 4.8}, "RPBE against r²SCAN": {"on_each_member's_sign": {"agree": 4, "disagree": 0}, "on_each_pair's_order": {"agree": 5, "disagree": 0, "too_close_to_tell": 1}, "mean_difference": -0.305, "mean_absolute_difference_as_percent_of_the_mean_size": 13.8, "mean_absolute_difference_in_changes_between_members_as_percent_of_their_mean_size": 3.2}}}]}